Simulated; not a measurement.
{"material": "Fm-3m PbSe(110) on I4₁/amd HfSiO₄(100)", "family": "junctions of semiconductors and insulators", "design": {"substrate": "HfSiO4", "film": "PbSe", "fit": 1}, "method": "One abrupt interface between two stoichiometric slabs in vacuum, at 0 K, with the film strained to the substrate. Indices are on the axes of each space group's standard setting. Each crystal was relaxed beforehand in r²SCAN+rVV10 in VASP. The learned potential PET-MAD ranked its faces and endings, and with D3 chose the arrangement, and but for magnetic metals and some other magnets set the film's thinning and inner displacements and each slab's far face, which DFT holds as they are. r²SCAN+rVV10 in our DFT code (PAW, 480 eV, dipole correction) relaxed up to 6 Å on each side of the interface, and the same atoms of each slab alone, for up to three pairs of endings. The values are those of the pair with the highest work of separation less the cost of its two cuts, which is the potential's less what the bare slabs gain in DFT. Band edges are those of the unstrained bulk crystals in HSE06, plus any spin–orbit shift, lined up by the atoms' potentials in each slab's middle, and followed to the interface along any field there. The spin–orbit shifts of PbSe are HSE06's own, on that build. They're how far the whole zone's edges move, against the mean potential, when the coupling is turned on. The spin–orbit shifts of HfSiO₄ are from r²SCAN in VASP.", "check_against_measurements": {"summary": "The valence offsets were compared with published measurements on 103 pairs, whatever face was measured, and the conduction offsets on 40, many of them derived from measured gaps. They were 0.91 and 0.93 eV off (root mean square). Half of the valence offsets were within 0.38 eV, but 19 missed by over 1 eV, and the worst by 3.9 eV. Sorted afterwards, those with a face that is said to be made neutral by a partly filled plane, or with a warning of a field, did no better than predicting no change, and those with a gap of over 6 eV were about 1.2 eV off. The work and the dipole are unchecked. About a fifth of the library was added after this comparison: most of its magnets, ordered alloys and semimetals, every crystal of over 24 atoms, and those with Pr, Nd or a noble gas.", "properties": {"valence offset": {"bar": "missed, with a mean error in a change of 0.92 eV, against a bar of 0.35 and 1.76 for predicting no change", "least_change_taken_as_resolved": "0.95 eV"}, "conduction offset": {"bar": "missed, with a mean error in a change of 0.70 eV, against a bar of 0.35 and 1.42 for predicting no change", "least_change_taken_as_resolved": "0.95 eV"}}}, "known_limit": "Our DFT code often warns that a k-mesh, which is shifted off Γ, lacks the crystal's symmetry. For 107 bulk crystals with that warning, the HSE06 gaps were within 0.1 eV of VASP's. Its effect on the slabs is untested.", "warnings": ["Nothing tests how far the two crystals would react in time, or whether this interface could be grown. Other faces, endings or oxygen contents can give very different values."], "caution": "Some of these results are doubtful; see the notes after them.", "substrate": {"formula": "HfSiO4", "space_group": "I4_1/amd", "lattice_lengths_A": [6.557, 6.557, 5.963], "face": "(100)", "cells_in_the_ending": 1, "outer_planes_before_relaxing": "O₂, Hf₂Si₂O₄ at 1.2 Å, O₂ at 2.4 Å", "on_the_relaxed_bare_face": "each element's outermost atom lies at a depth of 0.0 Å for O, 1.1 Å for Si and 1.2 Å for Hf", "hse06_gap_eV": 7.28, "r2scan_rvv10_gap_without_spin_orbit_coupling_eV": 6.06, "spin_orbit_coupling_included": true, "bare_ionisation_energy_eV": 9.15, "bare_electron_affinity_eV": 1.87}, "film": {"formula": "PbSe", "space_group": "Fm-3m", "lattice_lengths_A": [6.145, 6.145, 6.145], "face": "(110)", "cells_in_the_ending": 1, "outer_planes_before_relaxing": "PbSe, PbSe at 2.2 Å", "on_the_relaxed_bare_face": "each element's outermost atom lies at a depth of 0.0 Å for Se and 0.1 Å for Pb", "note": "The lattice lengths are the unstrained crystal's, and the bare levels the strained film's.", "hse06_gap_eV": 0.15, "r2scan_rvv10_gap_without_spin_orbit_coupling_eV": 0.57, "spin_orbit_coupling_included": true, "bare_ionisation_energy_eV": 4.64, "bare_electron_affinity_eV": 4.48}, "fit": "3 cells of PbSe(110) on 2 of HfSiO₄(100), with [001] along [001], in 78.2 Å² and 210 atoms; the film is strained by +0.6% and −3.0% in the plane and +0.3% along its normal", "values": {"valence_offset_eV": 3.89, "conduction_offset_eV": -3.24, "work_of_separation_J_per_m2": 0.91, "shortest_distance_across_A": 2.34, "interface_dipole_eV": -0.63, "alignment": "straddling (type I), with the lower conduction edge in PbSe and the higher valence edge in PbSe"}, "standard_errors": {}, "definitions": {"valence_offset_eV": "The film's valence edge less the substrate's.", "conduction_offset_eV": "The film's conduction edge less the substrate's.", "work_of_separation_J_per_m2": "The energy to part the interface into two relaxed slabs, with the film still strained.", "shortest_distance_across_A": "The shortest distance between an atom of the substrate and one of the film.", "interface_dipole_eV": "How far joining raises the film's levels against the substrate's, from where a common vacuum level puts them."}, "search": ["the learned potential PET-MAD, with D3's dispersion, relaxed 32 placings, and has a work of separation of 0.92 J/m² for this one", "HfSiO₄ ends, before relaxing and in one cell of its face, in O₂, Hf₂Si₂O₄ at 1.2 Å, O₂ at 2.4 Å", "PbSe ends, before relaxing and in one cell of its face, in PbSe, PbSe at 2.2 Å"], "other_endings": [], "bonding": "shortest distance across 2.34 Å (Pb–O, the film's atom first); contacts within 1.17 times their covalent radii and 0.7 Å of both atoms' shortest: Pb–O 3.8 per nm² at 2.34–2.42 Å, Se–Hf 3.8 per nm² at 2.98–3.06 Å", "structure": {"cell_A": [[5.963, 0.0, 0.0], [0.0, 13.114, 0.0], [0.0, 0.0, 56.0]], "symbols": "O O Hf Hf Si Si O O O O O O O O Hf Hf Si Si O O O O O O O O Hf Hf Si Si O O O O O O O O Hf Hf Si Si O O O O O O O O Hf Hf Si Si O O O O O O O O Hf Hf Si Si O O O O O O O O Hf Hf Si Si O O O O O O O O Hf Hf Si Si O O O O O O O O Hf Hf Si Si O O O O O O O O Hf Hf Si Si O O O O O O O O Hf Hf Si Si O O O O O O O O Hf Hf Si Si O O O O O O Pb Se Pb Se Pb Se Pb Se Pb Se Pb Se Pb Se Pb Se Pb Se Pb Se Pb Se Pb Se Pb Se Pb Se Pb Se Pb Se Pb Se Pb Se Pb Se Pb Se Pb Se Pb Se Pb Se Pb Se Pb Se Pb Se Pb Se Pb Se Pb Se Pb Se Pb Se Pb Se Pb Se", "substrate_atoms": 144, "positions_from_the_learned_potential_A": [[4.72, 3.28, 6.82], [5.71, 0.0, 6.82], [1.42, 13.11, 8.06], [3.05, 3.28, 8.06], [5.93, 3.28, 7.88], [4.51, 13.11, 7.88], [1.11, 2.09, 7.88], [3.36, 1.18, 7.88], [1.11, 4.46, 7.88], [3.36, 5.37, 7.88], [5.49, 13.11, 9.23], [4.95, 3.28, 9.23], [1.88, 6.56, 10.08], [2.59, 3.28, 10.08], [4.49, 3.28, 11.28], [5.94, 6.56, 11.28], [2.97, 6.56, 11.29], [1.5, 3.28, 11.29], [4.04, 5.34, 11.29], [0.43, 4.49, 11.29], [4.04, 1.21, 11.29], [0.43, 2.06, 11.29], [2.57, 3.28, 12.5], [1.9, 6.56, 12.5], [4.89, 3.28, 13.36], [5.55, 6.56, 13.36], [1.49, 6.56, 14.57], [2.98, 3.28, 14.57], [0.0, 3.28, 14.57], [4.47, 6.56, 14.57], [1.08, 2.07, 14.57], [3.4, 1.21, 14.57], [1.08, 4.49, 14.57], [3.4, 5.34, 14.57], [5.55, 0.0, 15.78], [4.89, 3.28, 15.78], [1.9, 6.56, 16.64], [2.57, 3.28, 16.64], [4.47, 3.28, 17.85], [0.0, 6.56, 17.85], [2.98, 6.56, 17.85], [1.49, 3.28, 17.85], [4.06, 5.34, 17.85], [0.41, 4.49, 17.85], [4.06, 1.21, 17.85], [0.41, 2.07, 17.85], [2.57, 3.28, 19.06], [1.9, 6.56, 19.06], [4.89, 3.28, 19.91], [5.55, 6.56, 19.91], [1.5, 6.55, 21.1], [2.98, 3.28, 21.1], [5.96, 3.28, 21.12], [4.48, 6.56, 21.13], [1.07, 2.07, 21.13], [3.41, 1.21, 21.14], [1.07, 4.49, 21.13], [3.41, 5.35, 21.13], [5.55, 13.11, 22.35], [4.89, 3.28, 22.36], [1.91, 6.54, 23.19], [2.56, 3.28, 23.17], [4.47, 3.28, 24.4], [0.02, 13.1, 24.38], [2.97, 0.02, 24.42], [1.5, 3.28, 24.4], [4.1, 5.37, 24.49], [0.41, 4.48, 24.43], [4.1, 1.19, 24.49], [0.41, 2.07, 24.43], [2.63, 3.28, 25.55], [1.86, 0.03, 25.59], [4.72, 9.83, 6.82], [5.71, 6.56, 6.82], [1.42, 6.56, 8.06], [3.05, 9.83, 8.06], [5.93, 9.83, 7.88], [4.51, 6.55, 7.88], [1.11, 8.65, 7.88], [3.36, 7.74, 7.88], [1.11, 11.02, 7.88], [3.36, 11.93, 7.88], [5.49, 6.56, 9.23], [4.95, 9.84, 9.23], [1.88, 13.11, 10.08], [2.59, 9.84, 10.08], [4.49, 9.84, 11.28], [5.94, 13.11, 11.28], [2.97, 13.11, 11.29], [1.5, 9.83, 11.29], [4.04, 11.9, 11.29], [0.43, 11.05, 11.29], [4.04, 7.77, 11.29], [0.43, 8.62, 11.29], [2.57, 9.84, 12.5], [1.9, 13.11, 12.5], [4.89, 9.84, 13.36], [5.55, 13.11, 13.36], [1.49, 13.11, 14.57], [2.98, 9.84, 14.57], [0.0, 9.84, 14.57], [4.47, 13.11, 14.57], [1.08, 8.62, 14.57], [3.4, 7.77, 14.57], [1.08, 11.05, 14.57], [3.4, 11.9, 14.57], [5.55, 6.56, 15.78], [4.89, 9.84, 15.78], [1.9, 13.11, 16.64], [2.57, 9.84, 16.64], [4.47, 9.84, 17.85], [0.0, 13.11, 17.85], [2.98, 13.11, 17.85], [1.49, 9.84, 17.85], [4.06, 11.9, 17.85], [0.41, 11.05, 17.85], [4.06, 7.77, 17.85], [0.41, 8.62, 17.85], [2.57, 9.84, 19.06], [1.9, 13.11, 19.06], [4.89, 9.84, 19.91], [5.55, 13.11, 19.91], [1.5, 0.01, 21.1], [2.97, 9.84, 21.1], [0.0, 9.84, 21.11], [4.48, 13.11, 21.12], [1.07, 8.62, 21.13], [3.41, 7.77, 21.14], [1.07, 11.05, 21.13], [3.4, 11.9, 21.14], [5.55, 6.57, 22.36], [4.88, 9.84, 22.34], [1.91, 0.02, 23.19], [2.55, 9.84, 23.2], [4.45, 9.84, 24.33], [0.02, 6.57, 24.38], [2.97, 6.54, 24.42], [1.53, 9.83, 24.48], [4.05, 11.9, 24.38], [0.41, 11.03, 24.48], [4.05, 7.77, 24.39], [0.41, 8.65, 24.48], [2.65, 9.84, 25.65], [1.86, 6.52, 25.59], [2.25, 3.28, 49.12], [5.24, 3.27, 49.18], [5.24, 5.46, 47.24], [2.25, 5.46, 47.2], [2.25, 3.27, 44.82], [5.24, 3.27, 44.83], [5.24, 5.46, 42.74], [2.25, 5.46, 42.74], [2.25, 3.27, 40.56], [5.24, 3.27, 40.56], [5.24, 5.46, 38.38], [2.25, 5.46, 38.38], [2.25, 3.27, 36.21], [5.24, 3.27, 36.21], [5.24, 5.46, 34.03], [2.25, 5.46, 34.03], [2.25, 3.27, 31.88], [5.23, 3.27, 31.93], [5.22, 5.49, 29.42], [2.24, 5.6, 29.69], [2.25, 3.27, 27.84], [5.22, 3.28, 27.37], [2.25, 7.65, 49.12], [5.24, 7.65, 49.18], [5.24, 9.83, 47.24], [2.25, 9.83, 47.2], [2.25, 7.64, 44.82], [5.24, 7.64, 44.83], [5.24, 9.83, 42.74], [2.25, 9.83, 42.74], [2.25, 7.64, 40.56], [5.24, 7.64, 40.56], [5.24, 9.83, 38.38], [2.25, 9.83, 38.38], [2.25, 7.64, 36.21], [5.24, 7.64, 36.21], [5.24, 9.83, 34.03], [2.25, 9.83, 34.03], [2.26, 7.65, 31.88], [5.24, 7.69, 31.82], [5.25, 9.83, 29.59], [2.28, 9.83, 29.87], [2.24, 7.78, 27.59], [5.22, 7.52, 27.35], [2.25, 12.02, 49.12], [5.24, 12.02, 49.18], [5.24, 1.09, 47.24], [2.25, 1.09, 47.2], [2.25, 12.02, 44.82], [5.24, 12.01, 44.83], [5.24, 1.08, 42.74], [2.25, 1.08, 42.74], [2.25, 12.01, 40.56], [5.24, 12.01, 40.56], [5.24, 1.08, 38.38], [2.25, 1.08, 38.38], [2.25, 12.01, 36.21], [5.24, 12.01, 36.21], [5.24, 1.08, 34.03], [2.25, 1.08, 34.03], [2.26, 12.01, 31.88], [5.24, 11.97, 31.83], [5.21, 1.06, 29.42], [2.23, 0.94, 29.69], [2.25, 11.88, 27.58], [5.22, 12.15, 27.35]], "relaxed_positions_A": [[4.72, 3.28, 6.82], [5.71, 0.0, 6.82], [1.42, 13.11, 8.06], [3.05, 3.28, 8.06], [5.93, 3.28, 7.88], [4.51, 13.11, 7.88], [1.11, 2.09, 7.88], [3.36, 1.18, 7.88], [1.11, 4.46, 7.88], [3.36, 5.37, 7.88], [5.49, 13.11, 9.23], [4.95, 3.28, 9.23], [1.88, 6.56, 10.08], [2.59, 3.28, 10.08], [4.49, 3.28, 11.28], [5.94, 6.56, 11.28], [2.97, 6.56, 11.29], [1.5, 3.28, 11.29], [4.04, 5.34, 11.29], [0.43, 4.49, 11.29], [4.04, 1.21, 11.29], [0.43, 2.06, 11.29], [2.57, 3.28, 12.5], [1.9, 6.56, 12.5], [4.89, 3.28, 13.36], [5.55, 6.56, 13.36], [1.49, 6.56, 14.57], [2.98, 3.28, 14.57], [0.0, 3.28, 14.57], [4.47, 6.56, 14.57], [1.08, 2.07, 14.57], [3.4, 1.21, 14.57], [1.08, 4.49, 14.57], [3.4, 5.34, 14.57], [5.55, 0.0, 15.78], [4.89, 3.28, 15.78], [1.9, 6.56, 16.64], [2.57, 3.28, 16.64], [4.47, 3.28, 17.85], [0.0, 6.56, 17.85], [2.98, 6.56, 17.85], [1.49, 3.28, 17.85], [4.06, 5.34, 17.85], [0.41, 4.49, 17.85], [4.06, 1.21, 17.85], [0.41, 2.07, 17.85], [2.57, 3.28, 19.06], [1.9, 6.56, 19.06], [4.89, 3.28, 19.91], [5.55, 6.56, 19.91], [1.5, 6.55, 21.13], [2.98, 3.28, 21.12], [5.96, 3.28, 21.13], [4.48, 6.56, 21.14], [1.07, 2.06, 21.12], [3.41, 1.21, 21.13], [1.07, 4.49, 21.12], [3.41, 5.35, 21.13], [5.56, 13.11, 22.36], [4.89, 3.28, 22.36], [1.92, 6.53, 23.18], [2.56, 3.28, 23.16], [4.47, 3.28, 24.43], [0.02, 13.11, 24.43], [2.98, 0.01, 24.42], [1.5, 3.28, 24.4], [4.1, 5.37, 24.48], [0.41, 4.48, 24.42], [4.1, 1.19, 24.48], [0.41, 2.07, 24.42], [2.63, 3.28, 25.55], [1.86, 0.03, 25.59], [4.72, 9.83, 6.82], [5.71, 6.56, 6.82], [1.42, 6.56, 8.06], [3.05, 9.83, 8.06], [5.93, 9.83, 7.88], [4.51, 6.55, 7.88], [1.11, 8.65, 7.88], [3.36, 7.74, 7.88], [1.11, 11.02, 7.88], [3.36, 11.93, 7.88], [5.49, 6.56, 9.23], [4.95, 9.84, 9.23], [1.88, 13.11, 10.08], [2.59, 9.84, 10.08], [4.49, 9.84, 11.28], [5.94, 13.11, 11.28], [2.97, 13.11, 11.29], [1.5, 9.83, 11.29], [4.04, 11.9, 11.29], [0.43, 11.05, 11.29], [4.04, 7.77, 11.29], [0.43, 8.62, 11.29], [2.57, 9.84, 12.5], [1.9, 13.11, 12.5], [4.89, 9.84, 13.36], [5.55, 13.11, 13.36], [1.49, 13.11, 14.57], [2.98, 9.84, 14.57], [0.0, 9.84, 14.57], [4.47, 13.11, 14.57], [1.08, 8.62, 14.57], [3.4, 7.77, 14.57], [1.08, 11.05, 14.57], [3.4, 11.9, 14.57], [5.55, 6.56, 15.78], [4.89, 9.84, 15.78], [1.9, 13.11, 16.64], [2.57, 9.84, 16.64], [4.47, 9.84, 17.85], [0.0, 13.11, 17.85], [2.98, 13.11, 17.85], [1.49, 9.84, 17.85], [4.06, 11.9, 17.85], [0.41, 11.05, 17.85], [4.06, 7.77, 17.85], [0.41, 8.62, 17.85], [2.57, 9.84, 19.06], [1.9, 13.11, 19.06], [4.89, 9.84, 19.91], [5.55, 13.11, 19.91], [1.5, 0.01, 21.13], [2.97, 9.84, 21.12], [-0.0, 9.84, 21.12], [4.48, 13.11, 21.14], [1.07, 8.62, 21.13], [3.41, 7.77, 21.13], [1.07, 11.05, 21.13], [3.41, 11.9, 21.13], [5.56, 6.57, 22.36], [4.88, 9.84, 22.34], [1.92, 0.02, 23.18], [2.55, 9.83, 23.18], [4.45, 9.84, 24.34], [0.02, 6.56, 24.43], [2.98, 6.54, 24.42], [1.53, 9.84, 24.46], [4.05, 11.9, 24.35], [0.41, 11.03, 24.45], [4.05, 7.77, 24.35], [0.41, 8.64, 24.45], [2.67, 9.84, 25.62], [1.86, 6.52, 25.59], [2.25, 3.28, 49.11], [5.24, 3.28, 49.16], [5.23, 5.46, 47.23], [2.25, 5.46, 47.19], [2.25, 3.28, 44.81], [5.24, 3.27, 44.81], [5.23, 5.46, 42.73], [2.25, 5.46, 42.73], [2.25, 3.27, 40.55], [5.23, 3.27, 40.55], [5.23, 5.46, 38.37], [2.25, 5.46, 38.37], [2.25, 3.27, 36.19], [5.23, 3.27, 36.19], [5.23, 5.46, 34.01], [2.25, 5.46, 34.01], [2.26, 3.27, 31.91], [5.24, 3.27, 31.86], [5.23, 5.48, 29.42], [2.26, 5.61, 29.68], [2.26, 3.27, 27.86], [5.21, 3.27, 27.32], [2.25, 7.65, 49.11], [5.24, 7.65, 49.16], [5.23, 9.83, 47.23], [2.25, 9.83, 47.19], [2.25, 7.65, 44.81], [5.24, 7.65, 44.81], [5.23, 9.83, 42.73], [2.25, 9.83, 42.73], [2.25, 7.65, 40.55], [5.23, 7.65, 40.55], [5.23, 9.83, 38.37], [2.25, 9.83, 38.37], [2.25, 7.65, 36.19], [5.23, 7.65, 36.19], [5.23, 9.83, 34.01], [2.25, 9.83, 34.01], [2.26, 7.65, 31.91], [5.24, 7.69, 31.77], [5.25, 9.83, 29.66], [2.25, 9.83, 29.85], [2.26, 7.78, 27.62], [5.24, 7.47, 27.25], [2.25, 12.02, 49.11], [5.24, 12.02, 49.16], [5.23, 1.09, 47.23], [2.25, 1.09, 47.19], [2.25, 12.02, 44.81], [5.24, 12.02, 44.81], [5.23, 1.09, 42.73], [2.25, 1.09, 42.73], [2.25, 12.02, 40.55], [5.23, 12.02, 40.55], [5.23, 1.09, 38.37], [2.25, 1.09, 38.37], [2.25, 12.02, 36.19], [5.23, 12.02, 36.19], [5.23, 1.09, 34.01], [2.25, 1.09, 34.01], [2.26, 12.01, 31.91], [5.24, 11.97, 31.77], [5.23, 1.07, 29.42], [2.26, 0.94, 29.68], [2.26, 11.89, 27.62], [5.24, 12.2, 27.25]], "largest_force_eV_per_A": 0.043}, "notes_on_the_results": {"warnings": ["Spin–orbit coupling may close or invert PbSe's gap, so its edges may be out by a few tenths of an eV.", "The comparison with measurements had no search of the whole zone, and took every spin–orbit shift from r²SCAN, so it doesn't test how the edges of PbSe are found here."]}, "run_times": ["structure search with the learned potential PET-MAD and D3 (210 atoms): 605 s on 16 vCPUs (AMD EPYC).", "r²SCAN+rVV10 potentials and edges of a bulk crystal in our DFT code, 2 runs (2 to 12 atoms): 4 to 7 s each on 16 vCPUs (AMD EPYC).", "HSE06 band edges of a bulk crystal in our DFT code, 2 runs (2 to 12 atoms): 6 to 29 s each on 16 vCPUs (AMD EPYC, Intel Xeon).", "r²SCAN+rVV10 relaxation of a slab in our DFT code, 3 runs (66 to 210 atoms): 138 to 1,994 s each on 16 vCPUs (Intel Xeon).", "r²SCAN+rVV10 single point of a slab in our DFT code, 3 runs (66 to 210 atoms): 41 to 309 s each on 16 vCPUs (AMD EPYC).", "HSE06 band edges of HfSiO₄, at listed points and over the zone, in our DFT code (12 atoms): 19 s on 16 vCPUs (AMD EPYC).", "HSE06 band edges of PbSe, at listed points and over the zone, in our DFT code (2 atoms): 9 s on 16 vCPUs (Intel Xeon).", "HSE06 band edges of PbSe over the zone, without and with spin–orbit coupling, each started from r²SCAN, in our DFT code (2 atoms): 41 s on 16 vCPUs (Intel Xeon)."]}